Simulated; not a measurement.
{"material": "amorphous Al₅₇Si₃₄Sc₉ oxide", "family": "silicate, aluminate and oxynitride glasses", "design": {"Al": 57, "Mg": 0, "Sr": 0, "La": 0, "Y": 0, "Sc": 9, "Ta": 0, "Ti": 0, "nitrogen": 0}, "nominal_atomic_percent": {"Al": 21.35, "Si": 12.73, "Sc": 3.37, "O": 62.55}, "method": "One small cell of this glass, which a learned potential quenched from the melt. r²SCAN in the DFT code relaxed the atoms without spin, in a cell whose volume the potential had set, and HSE06 was run on the result. A gap lies between a cell's highest filled and lowest empty levels at Γ, so tail and defect states count. The formation energy is from the elements' crystals and O₂ and N₂ molecules, with no correction. The quench is many orders of magnitude faster than any real melt's, and the glass has no hydrogen or pores, so a deposited film may be denser or lighter. This composition may crystallise or unmix when it is really melted.", "check_against_measurements": "None of these values has been checked against measurements.", "atoms_in_the_cell": {"Al": 17, "O": 50, "Sc": 3, "Si": 10}, "shows_crystalline_order": false, "formation_energy_ev_per_atom": -3.09, "r2scan_gap_ev": 4.684, "hse06_gap_ev": 5.858, "relaxation": {"converged": true, "steps": 12, "energy_change_ev": -0.137, "largest_force_left_ev_per_angstrom": 0.041}, "structure_from_the_learned_potential": {"cubic_cell_side_angstrom": 10.056, "positions_angstrom": {"Al": [[7.152, 1.698, 4.454], [8.596, 7.334, 2.027], [7.181, 0.083, 9.325], [1.426, 6.825, 1.951], [3.57, 4.409, 2.282], [3.315, 2.269, 7.47], [0.635, 9.545, 1.01], [6.26, 3.197, 8.435], [3.35, 9.32, 2.573], [8.81, 9.634, 4.512], [2.034, 3.401, 4.778], [2.047, 4.642, 9.523], [9.847, 6.157, 9.558], [9.778, 2.032, 2.861], [3.826, 1.558, 4.018], [8.353, 1.124, 7.164], [9.664, 7.081, 4.628]], "O": [[9.375, 8.488, 0.99], [8.456, 1.002, 3.432], [1.92, 8.541, 1.881], [6.904, 3.31, 0.074], [2.784, 3.721, 0.831], [6.985, 1.555, 8.198], [2.929, 2.15, 5.739], [7.764, 0.859, 0.678], [3.461, 0.774, 8.407], [2.228, 5.023, 5.378], [6.597, 5.77, 5.504], [1.63, 7.558, 4.89], [5.509, 1.444, 4.165], [4.802, 6.728, 10.055], [8.611, 5.929, 0.684], [7.489, 7.278, 7.53], [6.0, 9.03, 9.862], [8.281, 8.1, 3.731], [1.479, 9.928, 9.54], [9.959, 7.405, 8.391], [6.965, 4.696, 7.865], [7.588, 3.295, 5.019], [4.629, 3.162, 8.033], [3.5, 0.935, 2.097], [7.571, 5.389, 3.32], [2.598, 5.873, 2.914], [0.728, 1.158, 1.631], [7.776, 0.506, 5.677], [8.624, 3.132, 1.918], [3.319, 3.217, 3.519], [0.017, 6.665, 2.925], [9.2, 5.56, 5.371], [3.05, 5.506, 8.484], [1.858, 9.5, 6.769], [0.62, 2.935, 3.974], [8.471, 9.621, 8.127], [4.689, 8.303, 2.163], [9.329, 8.313, 5.968], [3.23, 8.16, 8.536], [3.118, 9.766, 4.326], [6.773, 7.168, 1.691], [0.519, 9.86, 4.426], [5.071, 6.653, 7.408], [9.647, 2.294, 7.104], [4.187, 6.87, 4.666], [9.48, 2.429, 9.624], [1.316, 6.019, 0.429], [1.851, 2.838, 8.558], [0.27, 4.652, 8.674], [5.19, 5.062, 2.309]], "Sc": [[5.787, 6.604, 3.566], [7.112, 4.864, 1.456], [2.46, 1.674, 0.554]], "Si": [[8.854, 8.111, 7.504], [5.568, 7.897, 0.838], [1.78, 9.244, 5.173], [7.87, 4.851, 4.84], [0.2, 3.048, 8.365], [2.482, 9.546, 8.29], [8.192, 2.378, 0.566], [2.719, 6.289, 4.568], [6.523, 6.045, 7.138], [4.008, 6.751, 8.606]]}}, "structure_relaxed_by_dft": {"cubic_cell_side_angstrom": 10.056, "positions_angstrom": {"Al": [[7.176, 1.695, 4.462], [8.6, 7.281, 2.053], [7.158, 0.079, 9.31], [1.459, 6.827, 2.0], [3.567, 4.345, 2.309], [3.283, 2.332, 7.551], [0.635, 9.496, 0.981], [6.256, 3.204, 8.463], [3.385, 9.395, 2.46], [8.813, 9.626, 4.525], [1.965, 3.418, 4.761], [2.03, 4.692, 9.553], [9.849, 6.232, 9.607], [9.76, 1.99, 2.859], [3.855, 1.622, 4.358], [8.372, 1.148, 7.183], [9.638, 7.065, 4.628]], "O": [[9.417, 8.378, 0.97], [8.425, 0.959, 3.41], [1.932, 8.544, 1.898], [6.892, 3.306, 0.097], [2.76, 3.743, 0.839], [6.979, 1.562, 8.195], [2.9, 2.227, 5.823], [7.78, 0.837, 0.655], [3.402, 0.8, 8.404], [2.228, 5.027, 5.373], [6.611, 5.759, 5.493], [1.689, 7.59, 4.832], [5.514, 1.42, 4.269], [4.758, 6.735, 0.023], [8.613, 5.877, 0.707], [7.514, 7.242, 7.545], [6.012, 8.994, 9.856], [8.299, 8.092, 3.733], [1.411, 9.889, 9.472], [9.983, 7.429, 8.382], [6.979, 4.661, 7.83], [7.599, 3.301, 4.978], [4.617, 3.187, 8.106], [3.579, 0.826, 1.634], [7.625, 5.423, 3.318], [2.628, 5.841, 2.933], [0.702, 1.109, 1.621], [7.814, 0.526, 5.692], [8.597, 3.097, 1.931], [3.272, 3.104, 3.526], [0.036, 6.637, 2.952], [9.214, 5.549, 5.392], [3.022, 5.53, 8.473], [1.918, 9.519, 6.7], [0.551, 2.912, 4.002], [8.468, 9.617, 8.121], [4.714, 8.291, 2.199], [9.337, 8.314, 5.96], [3.245, 8.181, 8.516], [3.095, 9.916, 4.222], [6.772, 7.144, 1.681], [0.512, 9.885, 4.41], [5.085, 6.621, 7.438], [9.633, 2.363, 7.098], [4.22, 6.866, 4.701], [9.453, 2.465, 9.614], [1.33, 6.078, 0.45], [1.818, 2.9, 8.553], [0.266, 4.709, 8.717], [5.193, 4.998, 2.378]], "Sc": [[5.79, 6.59, 3.558], [7.134, 4.824, 1.483], [2.39, 1.669, 0.454]], "Si": [[8.866, 8.109, 7.498], [5.566, 7.886, 0.853], [1.801, 9.271, 5.103], [7.888, 4.853, 4.832], [0.167, 3.124, 8.369], [2.463, 9.545, 8.257], [8.177, 2.364, 0.558], [2.754, 6.295, 4.577], [6.536, 6.027, 7.125], [4.001, 6.754, 8.615]]}}, "run_times": ["a learned potential's quench at 7 K/ps in LAMMPS, 4 melts to a run, 4 runs (398 to 403 atoms): 3,480 to 5,229 s each on 4 vCPUs (AMD EPYC, Intel Xeon).", "a learned potential's quench of 6 small cells in LAMMPS (80 atoms): 255 s on 4 vCPUs (AMD EPYC).", "r²SCAN relaxation, 6 runs (80 to 83 atoms): 16 to 35 s each on 16 vCPUs (AMD EPYC).", "r²SCAN single point, 6 runs (80 to 83 atoms): 5 to 15 s each on 16 vCPUs (AMD EPYC, Intel Xeon).", "HSE06 single point, 6 runs (80 to 83 atoms): 10 to 22 s each on 16 vCPUs (AMD EPYC, Intel Xeon)."]}